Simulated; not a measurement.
{"material": "Pbcn FeAl₃Si₂(110) on Pnnm CaCl₂(110)", "family": "metals on semiconductors and insulators", "design": {"substrate": "CaCl2", "film": "FeAl3Si2", "fit": 1}, "method": "One abrupt interface between two stoichiometric slabs in vacuum, at 0 K, with the film strained to the substrate. Indices are on the axes of each space group's standard setting. Each crystal was relaxed beforehand in r²SCAN+rVV10 in VASP. The learned potential PET-MAD ranked its faces and endings, and with D3 chose the arrangement, and but for magnetic metals and some other magnets set the film's thinning and inner displacements and each slab's far face, which DFT holds as they are. r²SCAN+rVV10 in our DFT code (PAW, 480 eV, dipole correction) relaxed up to 6 Å on each side of the interface, and the same atoms of each slab alone, for up to three pairs of endings. The values are those of the pair with the highest work of separation less the cost of its two cuts, which is the potential's less what the bare slabs gain in DFT. Band edges are those of the unstrained bulk crystals in HSE06, plus any spin–orbit shift from r²SCAN in VASP, lined up by the atoms' potentials in each slab's middle, and followed to the interface along any field there.", "check_against_measurements": {"summary": "The barriers were compared with published measurements on 249 pairs, whatever face was measured and with a pair's two barriers related by its measured gap, and were 0.45 eV off for electrons and 0.53 for holes (root mean square), with the largest misses on wide gaps. Their differences between two substrates under one metal beat predicting none, though for electrons only narrowly without the gaps of over 5 eV, but those between two metals on one substrate didn't: they were 0.44 eV off against 0.38, though 70% of those measured at 0.2 eV or more had the right sign. The works were compared with those of 62 pairs, mostly from liquid drops on ceramics or glass and then raised by 28% (the median by which the solid metals' calculated surface energies exceed their liquids' measured surface tensions), and were 0.76 J/m² too high on average, most of all on nitrides, SiC and diamond, and their differences were worse than predicting none (1.04 against 0.54 J/m²). The dipole is unchecked. Where two metals' barriers were calculated to differ by 0.65 eV or more, the measured difference was typically a third of that, so a ranking of metals is the calculation's, and may not hold in real contacts. The 25 electron barriers that were calculated at 0.6 eV or less, with 1.5 eV or more for holes, were 0.5 eV too low on average. About a fifth of the library was added after this comparison: most of its magnets, ordered alloys and semimetals, every crystal of over 24 atoms, and those with Pr, Nd or a noble gas. Eleven electron barriers with those metals, seven of them Cr's, were then 0.77 eV off, or 0.43 without Cr on BN, which was 2.2 eV too low. Three more were stopped unfinished.", "properties": {"electron barrier": {"bar": "missed, with an error in a change of substrate of 0.63 eV, against a bar of 0.40 and 1.31 for predicting no change", "least_change_taken_as_resolved": "0.65 eV"}, "hole barrier": {"bar": "missed, with an error in a change of substrate of 0.80 eV, against a bar of 0.40 and 1.71 for predicting no change", "least_change_taken_as_resolved": "0.8 eV"}}, "failed": {"a barrier's change between two metals on one substrate": "an error of 0.44 eV, against a bar of 0.40 and 0.38 for predicting no change", "work of separation": "an error in a change of 1.04 J/m², against a bar of 0.45 and 0.54 for predicting no change"}}, "known_limit": "Against measurements of liquid metals on crystals with a gap, this method's works of separation did worse than predicting no change. They are those of ideal, clean faces, and can be many times the measured ones, above all on diamond, SiC and nitrides.", "warnings": ["Nothing tests how far the two crystals would react in time, or whether this interface could be grown. Other faces, endings or oxygen contents can give very different values."], "substrate": {"formula": "CaCl2", "space_group": "Pnnm", "lattice_lengths_A": [6.204, 6.471, 4.142], "face": "(110)", "cells_in_the_ending": 1, "outer_planes_before_relaxing": "Cl, Ca₂Cl at 1.7 Å, Cl at 2.1 Å", "on_the_relaxed_bare_face": "each element's outermost atom lies at a depth of 0.0 Å for Cl and 1.6 Å for Ca", "hse06_gap_eV": 7.04, "r2scan_rvv10_gap_without_spin_orbit_coupling_eV": 6.0, "spin_orbit_coupling_included": false, "bare_ionisation_energy_eV": 8.96, "bare_electron_affinity_eV": 1.92}, "film": {"formula": "FeAl3Si2", "space_group": "Pbcn", "lattice_lengths_A": [6.012, 6.014, 9.382], "face": "(110)", "cells_in_the_ending": 1, "outer_planes_before_relaxing": "Al₂Si₂, Fe₄Al₄ at 1.0 Å, Al₂Si₂ at 1.8 Å", "on_the_relaxed_bare_face": "each element's outermost atom lies at a depth of 0.0 Å for Al, 0.4 Å for Si and 1.1 Å for Fe", "note": "The lattice lengths are the unstrained crystal's, and the bare levels the strained film's.", "bare_work_function_eV": 4.21}, "fit": "1 cell of FeAl₃Si₂(110) on 2 of CaCl₂(110), with [1-10] along [001], in 74.3 Å² and 132 atoms; the film is strained by −2.6% and −4.5% in the plane and +1.8% along its normal", "values": {"electron_barrier_eV": 2.22, "hole_barrier_eV": 4.83, "work_of_separation_J_per_m2": 0.37, "shortest_distance_across_A": 2.32, "interface_dipole_eV": 0.08}, "standard_errors": {}, "definitions": {"electron_barrier_eV": "The substrate's conduction edge less the Fermi level.", "hole_barrier_eV": "The Fermi level less the substrate's valence edge.", "work_of_separation_J_per_m2": "The energy to part the interface into two relaxed slabs, with the film still strained.", "shortest_distance_across_A": "The shortest distance between an atom of the substrate and one of the film.", "interface_dipole_eV": "How far joining raises the film's levels against the substrate's, from where a common vacuum level puts them."}, "search": ["the learned potential PET-MAD, with D3's dispersion, relaxed 32 placings of 2 pairs of endings, and has a work of separation of 0.41 J/m² for this one", "CaCl₂ ends, before relaxing and in one cell of its face, in Cl, Ca₂Cl at 1.7 Å, Cl at 2.1 Å", "FeAl₃Si₂ ends, before relaxing and in one cell of its face, in Al₂Si₂, Fe₄Al₄ at 1.0 Å, Al₂Si₂ at 1.8 Å"], "other_endings": ["in the same DFT with FeAl₃Si₂ ending in Al₄Si₄, Al₂Si₂ at 1.3 Å, Fe₄Al₄ at 2.2 Å, Al₂Si₂ at 3.0 Å, which ranks 0.13 J/m² behind: electron barrier 2.33 eV, hole barrier 4.72 eV, dipole +0.11 eV and work of separation 0.26 J/m², with a bare work function of 4.35 eV for FeAl₃Si₂ and Al–Cl nearest across (its joined cell's furthest atom, of Cl, moved 0.85 Å)"], "bonding": "shortest distance across 2.32 Å (Al–Cl, the film's atom first); contacts within 1.17 times their covalent radii and 0.7 Å of both atoms' shortest: Al–Cl 2.7 per nm² at 2.32–2.37 Å", "structure": {"cell_A": [[8.285, 0.0, 0.0], [0.0, 8.964, 0.0], [0.0, 0.0, 50.4]], "symbols": "Cl Cl Ca Ca Cl Cl Cl Cl Ca Ca Cl Cl Cl Cl Ca Ca Cl Cl Cl Cl Ca Ca Cl Cl Cl Cl Ca Ca Cl Cl Cl Cl Ca Ca Cl Cl Cl Cl Ca Ca Cl Cl Cl Cl Ca Ca Cl Cl Cl Cl Ca Ca Cl Cl Cl Cl Ca Ca Cl Cl Si Si Al Al Al Al Si Si Al Al Si Si Fe Fe Al Al Al Al Fe Fe Si Si Al Al Si Si Al Al Al Al Si Si Al Al Si Si Fe Fe Al Al Al Al Fe Fe Si Si Al Al Si Si Al Al Al Al Si Si Al Al Si Si Fe Fe Al Al Al Al Fe Fe Si Si Al Al", "substrate_atoms": 60, "positions_from_the_learned_potential_A": [[8.28, 4.21, 7.64], [2.07, 0.99, 8.77], [8.28, 8.3, 9.43], [2.07, 3.8, 9.25], [2.07, 6.58, 9.73], [8.28, 3.45, 11.11], [8.28, 8.75, 12.06], [2.07, 5.68, 13.53], [0.0, 3.91, 13.81], [2.07, 8.4, 13.81], [2.07, 2.15, 14.09], [0.0, 8.19, 15.58], [0.0, 4.31, 16.51], [2.07, 1.39, 18.01], [0.0, 8.59, 18.29], [2.07, 4.1, 18.29], [2.07, 6.82, 18.57], [0.0, 3.9, 20.06], [0.0, 0.02, 20.99], [2.07, 6.06, 22.49], [0.0, 4.29, 22.76], [2.07, 8.78, 22.76], [2.07, 2.53, 23.04], [0.0, 8.62, 24.65], [0.02, 4.98, 25.34], [2.03, 1.64, 27.16], [0.02, 8.76, 27.44], [2.07, 4.4, 26.96], [2.14, 7.07, 27.71], [0.0, 4.16, 28.66], [4.14, 4.21, 7.64], [6.21, 0.99, 8.77], [4.14, 8.3, 9.43], [6.21, 3.8, 9.25], [6.21, 6.58, 9.73], [4.14, 3.45, 11.11], [4.14, 8.75, 12.06], [6.21, 5.68, 13.53], [4.14, 3.91, 13.81], [6.21, 8.4, 13.81], [6.21, 2.15, 14.09], [4.14, 8.19, 15.58], [4.14, 4.31, 16.51], [6.21, 1.39, 18.01], [4.14, 8.59, 18.29], [6.21, 4.1, 18.29], [6.21, 6.82, 18.57], [4.14, 3.9, 20.06], [4.14, 0.02, 20.99], [6.21, 6.06, 22.49], [4.14, 4.29, 22.76], [6.21, 8.78, 22.76], [6.21, 2.53, 23.04], [4.15, 8.65, 24.66], [4.14, 4.94, 25.35], [6.28, 1.64, 27.16], [4.16, 8.9, 27.46], [6.24, 4.4, 26.93], [6.18, 7.07, 27.67], [4.16, 4.16, 28.61], [6.81, 8.04, 42.76], [2.66, 0.84, 42.76], [1.1, 7.89, 42.76], [5.24, 0.99, 42.76], [7.02, 5.4, 42.73], [2.88, 3.48, 42.73], [1.23, 5.24, 42.68], [5.38, 3.64, 42.68], [4.01, 7.96, 41.51], [8.16, 0.91, 41.51], [4.09, 5.23, 41.19], [8.23, 3.65, 41.19], [1.93, 8.92, 40.48], [6.07, 8.92, 40.48], [1.92, 6.66, 40.58], [6.07, 2.21, 40.58], [6.17, 6.68, 40.6], [2.03, 2.19, 40.61], [2.03, 4.44, 40.37], [6.17, 4.43, 40.37], [8.15, 8.09, 39.74], [4.01, 0.78, 39.74], [8.21, 5.48, 39.42], [4.07, 3.39, 39.42], [2.63, 8.07, 38.36], [6.77, 0.81, 38.36], [5.19, 7.83, 38.37], [1.04, 1.04, 38.36], [2.94, 5.53, 38.32], [7.08, 3.35, 38.31], [5.48, 5.29, 38.27], [1.34, 3.59, 38.27], [8.18, 7.89, 37.18], [4.04, 0.98, 37.18], [8.25, 5.28, 36.87], [4.1, 3.6, 36.87], [6.08, 8.92, 36.22], [1.94, 8.92, 36.22], [6.13, 6.68, 36.12], [2.0, 2.19, 36.11], [1.99, 6.68, 36.11], [6.12, 2.19, 36.1], [6.2, 4.44, 36.11], [2.06, 4.43, 36.11], [4.04, 8.14, 35.41], [8.18, 0.74, 35.43], [4.08, 5.43, 35.11], [8.23, 3.44, 35.13], [6.78, 8.14, 34.02], [2.63, 0.74, 34.01], [1.02, 7.79, 33.9], [5.16, 1.09, 33.89], [7.11, 5.6, 33.88], [2.98, 3.29, 33.88], [1.4, 5.26, 33.95], [5.53, 3.63, 33.95], [4.06, 7.85, 32.8], [8.21, 1.05, 32.88], [4.14, 5.33, 32.54], [8.28, 3.56, 32.58], [1.96, 8.9, 31.95], [6.14, 8.94, 31.95], [2.02, 6.65, 31.49], [6.21, 2.23, 31.52], [6.16, 6.69, 31.43], [1.99, 2.18, 31.49], [2.08, 4.41, 31.94], [6.22, 4.47, 31.94], [8.21, 8.35, 31.02], [4.08, 0.66, 31.03], [8.26, 5.15, 30.77], [4.11, 3.61, 30.84]], "relaxed_positions_A": [[8.28, 4.21, 7.64], [2.07, 0.99, 8.77], [8.28, 8.3, 9.43], [2.07, 3.8, 9.25], [2.07, 6.58, 9.73], [8.28, 3.45, 11.11], [8.28, 8.75, 12.06], [2.07, 5.68, 13.53], [0.0, 3.91, 13.81], [2.07, 8.4, 13.81], [2.07, 2.15, 14.09], [0.0, 8.19, 15.58], [0.0, 4.31, 16.51], [2.07, 1.39, 18.01], [0.0, 8.59, 18.29], [2.07, 4.1, 18.29], [2.07, 6.82, 18.57], [0.0, 3.9, 20.06], [0.0, 0.02, 20.99], [2.07, 6.06, 22.49], [0.0, 4.29, 22.76], [2.07, 8.78, 22.76], [2.07, 2.53, 23.04], [0.0, 8.63, 24.62], [0.02, 4.94, 25.32], [2.04, 1.67, 27.09], [0.01, 8.81, 27.52], [2.06, 4.42, 26.99], [2.12, 7.11, 27.61], [-0.01, 4.1, 28.64], [4.14, 4.21, 7.64], [6.21, 0.99, 8.77], [4.14, 8.3, 9.43], [6.21, 3.8, 9.25], [6.21, 6.58, 9.73], [4.14, 3.45, 11.11], [4.14, 8.75, 12.06], [6.21, 5.68, 13.53], [4.14, 3.91, 13.81], [6.21, 8.4, 13.81], [6.21, 2.15, 14.09], [4.14, 8.19, 15.58], [4.14, 4.31, 16.51], [6.21, 1.39, 18.01], [4.14, 8.59, 18.29], [6.21, 4.1, 18.29], [6.21, 6.82, 18.57], [4.14, 3.9, 20.06], [4.14, 0.02, 20.99], [6.21, 6.06, 22.49], [4.14, 4.29, 22.76], [6.21, 8.78, 22.76], [6.21, 2.53, 23.04], [4.14, 8.66, 24.63], [4.14, 4.88, 25.33], [6.26, 1.66, 27.08], [4.15, 8.95, 27.52], [6.24, 4.42, 26.94], [6.17, 7.1, 27.58], [4.17, 4.23, 28.58], [6.81, 8.04, 42.81], [2.66, 0.83, 42.82], [1.11, 7.89, 42.82], [5.24, 0.98, 42.81], [7.03, 5.4, 42.79], [2.88, 3.47, 42.79], [1.24, 5.23, 42.74], [5.38, 3.64, 42.73], [4.01, 7.95, 41.56], [8.16, 0.91, 41.56], [4.09, 5.22, 41.25], [8.23, 3.64, 41.25], [1.93, 8.92, 40.53], [6.07, 8.91, 40.53], [1.92, 6.66, 40.64], [6.07, 2.2, 40.64], [6.18, 6.68, 40.66], [2.03, 2.18, 40.66], [2.03, 4.43, 40.42], [6.17, 4.43, 40.42], [8.15, 8.09, 39.79], [4.01, 0.78, 39.8], [8.22, 5.48, 39.47], [4.07, 3.39, 39.47], [2.64, 8.07, 38.42], [6.78, 0.81, 38.41], [5.19, 7.83, 38.42], [1.05, 1.04, 38.42], [2.94, 5.52, 38.37], [7.08, 3.35, 38.37], [5.49, 5.28, 38.33], [1.34, 3.59, 38.33], [8.18, 7.89, 37.23], [4.04, 0.98, 37.23], [8.25, 5.27, 36.92], [4.11, 3.59, 36.93], [6.08, 8.92, 36.27], [1.94, 8.91, 36.28], [6.15, 6.68, 36.15], [2.02, 2.18, 36.15], [1.99, 6.67, 36.15], [6.12, 2.2, 36.15], [6.2, 4.44, 36.15], [2.06, 4.42, 36.15], [4.03, 8.13, 35.46], [8.17, 0.73, 35.48], [4.09, 5.43, 35.15], [8.24, 3.44, 35.16], [6.76, 8.15, 34.06], [2.62, 0.71, 34.06], [1.01, 7.75, 33.92], [5.15, 1.11, 33.92], [7.11, 5.6, 33.89], [2.98, 3.27, 33.88], [1.38, 5.22, 33.95], [5.52, 3.65, 33.95], [4.05, 7.84, 32.8], [8.2, 1.04, 32.85], [4.15, 5.31, 32.49], [8.29, 3.59, 32.53], [1.94, 8.88, 32.0], [6.1, 8.96, 32.0], [2.04, 6.64, 31.42], [6.22, 2.23, 31.46], [6.17, 6.71, 31.41], [1.98, 2.16, 31.43], [2.09, 4.39, 31.93], [6.24, 4.48, 31.93], [8.2, 8.32, 31.03], [4.07, 0.63, 31.04], [8.25, 5.2, 30.74], [4.1, 3.57, 30.81]], "largest_force_eV_per_A": 0.021}, "run_times": ["structure search with the learned potential PET-MAD and D3 (132 atoms): 357 s on 16 vCPUs (AMD EPYC).", "r²SCAN+rVV10 potentials and edges of a bulk crystal in our DFT code (6 atoms): 4 s on 16 vCPUs (AMD EPYC).", "HSE06 band edges of a bulk crystal in our DFT code (6 atoms): 8 s on 16 vCPUs (AMD EPYC).", "r²SCAN+rVV10 relaxation of a slab in our DFT code, 5 runs (60 to 132 atoms): 29 to 239 s each on 16 vCPUs (AMD EPYC, Intel Xeon).", "r²SCAN+rVV10 single point of a slab in our DFT code, 5 runs (60 to 132 atoms): 28 to 185 s each on 16 vCPUs (AMD EPYC)."]}